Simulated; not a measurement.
{"series": "Diffusion of Nb along grain boundaries of Rh (fcc)", "what_changes": "the boundary", "about": "These values are gathered from the members' own records, and the series may have further members that aren't given here. A pair of members is compared in the methods that have both. The methods disagree on it if two put it in opposite orders, each by more than any stated margin, and it's otherwise too close to tell if one is within that margin. Signs are counted likewise. A percentage is null where the mean size is within the margin. Agreement between methods doesn't show that they're right.", "quantities": [{"quantity": "activation energy in the easiest direction, in eV", "methods_and_checks": ["r²SCAN forms and saddles in the DFT code, from a learned potential's search, with the other methods as single points on those structures, scaled to their own lattices. They're at 0 K, with one defect in a small periodic cell. Each activation energy counts from the lowest state in its own cell, so a boundary that binds the mover can have a higher one than the crystal and still carry more. H, B, C, N and O were made to travel only as interstitials. This sort missed its lab check, of activation energies in metals. Differences between guests in one metal were off by 0.41 eV, or 148% of their measured size. Differences between metals' self-diffusion were off by 0.50 eV, or 54% of their measured size. Most guests' measurements are of the triple product, which includes segregation, and were compared with the route's top over the guest in the perfect crystal. The median of three of our higher-energy boundaries stood for a polycrystal. Each was taken in its easiest direction, though a real polycrystal needs the harder ones too."], "members": [{"member": "Σ11 (113)[1-10] symmetric tilt boundary", "r²SCAN": 2.31, "PBEsol": 2.55, "RPBE": 2.14}, {"member": "Σ5 (210)[001] symmetric tilt boundary", "r²SCAN": 2.17, "PBEsol": 2.33, "RPBE": 1.98}, {"member": "Σ5 (310)[001] symmetric tilt boundary", "note": "For Nb as an interstitial, or on a site beside an interstitial Rh atom, at the boundary: its highest hop along [001] moves 6 atoms at once, by 10.1 Å in all, in a cell only 9.7 Å wide, so its barrier may depend on that width.", "r²SCAN": 1.64, "PBEsol": 1.69, "RPBE": 1.49}], "agreement": {"margin": 0.05, "all methods": {"on_each_member's_sign": {"agree": 3, "disagree": 0}, "on_each_pair's_order": {"agree": 3, "disagree": 0}}, "PBEsol against r²SCAN": {"on_each_member's_sign": {"agree": 3, "disagree": 0}, "on_each_pair's_order": {"agree": 3, "disagree": 0}, "mean_difference": 0.15, "mean_absolute_difference_as_percent_of_the_mean_size": 7.4, "mean_absolute_difference_in_changes_between_members_as_percent_of_their_mean_size": 28.4}, "RPBE against r²SCAN": {"on_each_member's_sign": {"agree": 3, "disagree": 0}, "on_each_pair's_order": {"agree": 3, "disagree": 0}, "mean_difference": -0.17, "mean_absolute_difference_as_percent_of_the_mean_size": 8.3, "mean_absolute_difference_in_changes_between_members_as_percent_of_their_mean_size": 6.0}}}, {"quantity": "segregation energy of the lowest state, in eV (negative where it's bound)", "methods_and_checks": ["r²SCAN forms and saddles in the DFT code, from a learned potential's search, with the other methods as single points on those structures, scaled to their own lattices. They're at 0 K, with one defect in a small periodic cell. Each activation energy counts from the lowest state in its own cell, so a boundary that binds the mover can have a higher one than the crystal and still carry more. H, B, C, N and O were made to travel only as interstitials. This sort missed its lab check, of activation energies in metals. Differences between guests in one metal were off by 0.41 eV, or 148% of their measured size. Differences between metals' self-diffusion were off by 0.50 eV, or 54% of their measured size. Most guests' measurements are of the triple product, which includes segregation, and were compared with the route's top over the guest in the perfect crystal. The median of three of our higher-energy boundaries stood for a polycrystal. Each was taken in its easiest direction, though a real polycrystal needs the harder ones too."], "members": [{"member": "Σ11 (113)[1-10] symmetric tilt boundary", "r²SCAN": -0.05, "PBEsol": -0.06, "RPBE": -0.04}, {"member": "Σ5 (210)[001] symmetric tilt boundary", "r²SCAN": -0.1, "PBEsol": -0.17, "RPBE": -0.08}, {"member": "Σ5 (310)[001] symmetric tilt boundary", "note": "For Nb as an interstitial, or on a site beside an interstitial Rh atom, at the boundary: its highest hop along [001] moves 6 atoms at once, by 10.1 Å in all, in a cell only 9.7 Å wide, so its barrier may depend on that width.", "r²SCAN": -0.22, "PBEsol": -0.22, "RPBE": -0.2}], "agreement": {"margin": 0.05, "all methods": {"on_each_member's_sign": {"agree": 2, "disagree": 0, "too_close_to_tell": 1}, "on_each_pair's_order": {"agree": 1, "disagree": 0, "too_close_to_tell": 2}}, "PBEsol against r²SCAN": {"on_each_member's_sign": {"agree": 2, "disagree": 0, "too_close_to_tell": 1}, "on_each_pair's_order": {"agree": 1, "disagree": 0, "too_close_to_tell": 2}, "mean_difference": -0.0267, "mean_absolute_difference_as_percent_of_the_mean_size": 21.6, "mean_absolute_difference_in_changes_between_members_as_percent_of_their_mean_size": 41.2}, "RPBE against r²SCAN": {"on_each_member's_sign": {"agree": 2, "disagree": 0, "too_close_to_tell": 1}, "on_each_pair's_order": {"agree": 2, "disagree": 0, "too_close_to_tell": 1}, "mean_difference": 0.0167, "mean_absolute_difference_as_percent_of_the_mean_size": 13.5, "mean_absolute_difference_in_changes_between_members_as_percent_of_their_mean_size": 5.9}}}, {"quantity": "activation energy in the easiest direction less the perfect crystal's, in eV", "methods_and_checks": ["r²SCAN forms and saddles in the DFT code, from a learned potential's search, with the other methods as single points on those structures, scaled to their own lattices. They're at 0 K, with one defect in a small periodic cell. Each activation energy counts from the lowest state in its own cell, so a boundary that binds the mover can have a higher one than the crystal and still carry more. H, B, C, N and O were made to travel only as interstitials. This sort missed its lab check, of activation energies in metals. Differences between guests in one metal were off by 0.41 eV, or 148% of their measured size. Differences between metals' self-diffusion were off by 0.50 eV, or 54% of their measured size. Most guests' measurements are of the triple product, which includes segregation, and were compared with the route's top over the guest in the perfect crystal. The median of three of our higher-energy boundaries stood for a polycrystal. Each was taken in its easiest direction, though a real polycrystal needs the harder ones too."], "members": [{"member": "Σ11 (113)[1-10] symmetric tilt boundary", "r²SCAN": -1.36, "PBEsol": -1.48, "RPBE": -1.29}, {"member": "Σ5 (210)[001] symmetric tilt boundary", "r²SCAN": -1.5, "PBEsol": -1.7, "RPBE": -1.45}, {"member": "Σ5 (310)[001] symmetric tilt boundary", "note": "For Nb as an interstitial, or on a site beside an interstitial Rh atom, at the boundary: its highest hop along [001] moves 6 atoms at once, by 10.1 Å in all, in a cell only 9.7 Å wide, so its barrier may depend on that width.", "r²SCAN": -2.04, "PBEsol": -2.34, "RPBE": -1.94}], "agreement": {"margin": 0.05, "all methods": {"on_each_member's_sign": {"agree": 3, "disagree": 0}, "on_each_pair's_order": {"agree": 3, "disagree": 0}}, "PBEsol against r²SCAN": {"on_each_member's_sign": {"agree": 3, "disagree": 0}, "on_each_pair's_order": {"agree": 3, "disagree": 0}, "mean_difference": -0.207, "mean_absolute_difference_as_percent_of_the_mean_size": 12.7, "mean_absolute_difference_in_changes_between_members_as_percent_of_their_mean_size": 26.5}, "RPBE against r²SCAN": {"on_each_member's_sign": {"agree": 3, "disagree": 0}, "on_each_pair's_order": {"agree": 3, "disagree": 0}, "mean_difference": 0.0733, "mean_absolute_difference_as_percent_of_the_mean_size": 4.5, "mean_absolute_difference_in_changes_between_members_as_percent_of_their_mean_size": 7.4}}}, {"quantity": "activation energy of that mover's dilute flux in the easiest direction less the perfect crystal's, in eV (with the segregation energy counted)", "methods_and_checks": ["r²SCAN forms and saddles in the DFT code, from a learned potential's search, with the other methods as single points on those structures, scaled to their own lattices. They're at 0 K, with one defect in a small periodic cell. Each activation energy counts from the lowest state in its own cell, so a boundary that binds the mover can have a higher one than the crystal and still carry more. H, B, C, N and O were made to travel only as interstitials. This sort missed its lab check, of activation energies in metals. Differences between guests in one metal were off by 0.41 eV, or 148% of their measured size. Differences between metals' self-diffusion were off by 0.50 eV, or 54% of their measured size. Most guests' measurements are of the triple product, which includes segregation, and were compared with the route's top over the guest in the perfect crystal. The median of three of our higher-energy boundaries stood for a polycrystal. Each was taken in its easiest direction, though a real polycrystal needs the harder ones too."], "members": [{"member": "Σ11 (113)[1-10] symmetric tilt boundary", "r²SCAN": -1.41, "PBEsol": -1.54, "RPBE": -1.32}, {"member": "Σ5 (210)[001] symmetric tilt boundary", "r²SCAN": -1.61, "PBEsol": -1.87, "RPBE": -1.53}, {"member": "Σ5 (310)[001] symmetric tilt boundary", "note": "For Nb as an interstitial, or on a site beside an interstitial Rh atom, at the boundary: its highest hop along [001] moves 6 atoms at once, by 10.1 Å in all, in a cell only 9.7 Å wide, so its barrier may depend on that width.", "r²SCAN": -2.26, "PBEsol": -2.56, "RPBE": -2.14}], "agreement": {"margin": 0.05, "all methods": {"on_each_member's_sign": {"agree": 3, "disagree": 0}, "on_each_pair's_order": {"agree": 3, "disagree": 0}}, "PBEsol against r²SCAN": {"on_each_member's_sign": {"agree": 3, "disagree": 0}, "on_each_pair's_order": {"agree": 3, "disagree": 0}, "mean_difference": -0.23, "mean_absolute_difference_as_percent_of_the_mean_size": 13.1, "mean_absolute_difference_in_changes_between_members_as_percent_of_their_mean_size": 20.0}, "RPBE against r²SCAN": {"on_each_member's_sign": {"agree": 3, "disagree": 0}, "on_each_pair's_order": {"agree": 3, "disagree": 0}, "mean_difference": 0.0967, "mean_absolute_difference_as_percent_of_the_mean_size": 5.5, "mean_absolute_difference_in_changes_between_members_as_percent_of_their_mean_size": 4.7}}}]}